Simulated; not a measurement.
{"property": "how strain changes a point defect's energies", "host": "germanium", "formula": "Ge", "defect": "P on a site of Ge paired with an interstitial O", "symbol": "P_Ge–O_i", "method": "Plane-wave PAW DFT, in a supercell of 256 sites with one k-point away from Γ, Gaussian smearing of 0.01 eV and no symmetry, at 0 K and without vibrations, dispersion or spin–orbit coupling. Each charge starts from its own lowest site, structure and spin, which a search of many sites, rebonded shapes and random moves had found in r²SCAN and HSE06, without strain and with an older build. HSE06 relaxed the atoms to 0.005 eV/Å without strain, and to 0.01 at each strain of the series. DD-r²SCAN and r²SCAN each moved the atoms again, without strain. Each method has its own lattice and elastic constants, and its cutoff's middle is 510 eV in HSE06, 570 eV in DD-r²SCAN and 570 eV in r²SCAN. DD-r²SCAN is a dielectric-dependent global hybrid on r²SCAN, whose 5.8% of exact exchange is the inverse of r²SCAN's optical permittivity. Each relaxed cell was searched for lower electronic states. A strained one starts from the unstrained structure and magnetic order, so another form may come lower under strain. Dipoles come from the stress less the perfect supercell's, averaged over the defect's own symmetry. Charged formation energies have Kumagai and Oba's correction, with r²SCAN's static permittivity and its slope in the strain. Their dipoles take the band edge's own slope, in place of the program's estimated offset.", "known_error": "Against measurements, and as a share of their mean size, HSE06 missed the volumes of 12 dopants in Si, Ge, GaAs and diamond by 20% on average, the pressure shifts of 16 levels in Si, Ge, GaAs and InP by 19%, and the traceless dipoles of 6 defects in Si and diamond by 26%, with every clear sign right. Most of those levels' shifts are largely the band's own. No other host was checked, and so no oxide or nitride.", "definitions": "Strain and stress are positive in tension. The conventional cell's a lies along x and its b in the plane of x and y, and tensors are listed as xx, yy, zz, yz, xz and xy. The elastic dipole is minus the formation energy's slope in the strain, with the atoms' chemical potentials fixed. The relaxation volume is that energy's slope in the pressure, where 1 Å³ is 6.24 meV/GPa. It's the crystal's change of volume at a fixed number of sites. An atom's listed neighbours are only its nearest, and may leave out bonds that are over about a tenth longer. A charged defect's values depend on where its electrons go, and have the Fermi level tied to the valence band's top unless they name the conduction band. Where a strain splits either edge, dipoles and slopes take its mean, while the series takes the highest valence state and the lowest conduction one. Germanium's gap and conduction edge are taken at L, as in the real crystal, though a method can put Γ lower. Under biaxial strain the crystal is a film on the named plane with a free face, and under uniaxial stress a bar along the named direction with free sides, both by linear elasticity. Slopes are for the printed orientation under each equivalent plane or direction. The series takes at each sign the one that lowers the energy most, as if the defect could turn.", "notes": ["In this host relaxation volumes, and the slopes that follow from them, depend on the supercell's size. In r²SCAN a larger supercell changed 9 of 13 tested states' relaxation volumes in this host by 12 to 36%."], "host_crystal": {"space_group": "Fd-3m", "a_b_c_Å": {"HSE06": [5.686, 5.686, 5.686], "DD-r²SCAN": [5.667, 5.667, 5.667], "r²SCAN": [5.676, 5.676, 5.676]}, "volume_per_atom_Å3": {"HSE06": 22.98, "DD-r²SCAN": 22.75, "r²SCAN": 22.86}, "bulk_modulus_GPa": {"HSE06": 72, "DD-r²SCAN": 74, "r²SCAN": 72}, "elastic_constants_in_HSE06_GPa": {"C11": 128, "C12": 44, "C44": 68}, "band_gap_eV": {"HSE06": 0.74, "DD-r²SCAN": 0.67, "r²SCAN": 0.43}, "gap_under_pressure_meV_per_GPa": {"HSE06": 51.2, "DD-r²SCAN": 48.4, "r²SCAN": 46.5}, "dipole_to_add_per_unit_charge_for_the_conduction_band_in_HSE06_eV": [3.7, 3.7, 3.7, 0.0, 0.0, 0.0]}, "states": [{"charge": 1, "net_spin_μB": 0, "structure_in_HSE06": {"point_group_within_0.04_Å": "m", "in_words": "One O lies between the sites, with 1 P at 1.56 Å and 1 Ge at 1.83 Å. One P has 1 O at 1.56 Å and 3 Ge at 2.39 to 2.40 Å, and lies 0.39 Å from a site of Ge, which in the perfect crystal has 4 neighbours at a mean 2.46 Å. The host's other largest moves are Ge by 0.47 Å.", "nearest_atoms_Å": ["O 0.57 0.38 0.37", "P -0.57 -0.38 -0.37", "Ge 1.30 1.56 1.56", "Ge 0.94 -1.68 -1.68", "Ge -1.87 1.23 -1.60", "Ge -1.87 -1.60 1.23"]}, "Bader_charges_and_volumes_in_HSE06": "O -1.53 e and 15.8 Å³; P +0.51 e and 18.6 Å³", "elastic_dipole_eV": {"HSE06": [4.2, 4.7, 4.7, 4.7, 4.2, 4.2], "DD-r²SCAN": [4.4, 4.9, 4.9, 4.8, 4.2, 4.2], "r²SCAN": [4.3, 4.8, 4.8, 4.7, 4.1, 4.1]}, "relaxation_volume_Å3": {"HSE06": 10.0, "DD-r²SCAN": 10.2, "r²SCAN": 10.4}, "relaxation_volume_with_the_Fermi_level_at_the_conduction_band_Å3": {"HSE06": 18.2, "DD-r²SCAN": 18.0, "r²SCAN": 17.9}, "slopes_of_the_formation_energy": {"meV_per_%_of_biaxial_strain": {"(0 0 1), (0 1 0)": {"HSE06": -56, "DD-r²SCAN": -59, "r²SCAN": -58}, "(1 0 0)": {"HSE06": -64, "DD-r²SCAN": -67, "r²SCAN": -67}}, "meV_per_%_of_strain_under_uniaxial_stress": {"[1 1 0], [1 0 1]": {"HSE06": -71, "DD-r²SCAN": -72, "r²SCAN": -70}, "[1 -1 0], [1 0 -1]": {"HSE06": 16, "DD-r²SCAN": 14, "r²SCAN": 13}, "[0 1 1]": {"HSE06": -80, "DD-r²SCAN": -82, "r²SCAN": -80}, "[0 1 -1]": {"HSE06": 17, "DD-r²SCAN": 16, "r²SCAN": 15}}}}], "agreement_of_the_methods": "Each of the defect's volumes and slopes has 3 methods. Of the 8 that aren't close to zero, they agree on every sign, and their range is a median 4% of the largest size.", "series_in_HSE06": {"hydrostatic_pressure": {"volume_change_%": [-1.5, 0.0, 1.5], "pressure_GPa": [1.12, 0.0, -1.04], "band_gap_eV": [0.796, 0.74, 0.686], "charge_+1": {"change_in_formation_energy_meV": [69, 0, -67], "the_same_at_the_conduction_band_meV": [125, 0, -121], "mean_distance_from_O_to_its_1_nearest_P_Å": [1.558, 1.558, 1.557], "mean_distance_from_P_to_its_1_nearest_O_Å": [1.558, 1.558, 1.557]}}, "biaxial_strain_on_(0 0 1)_unless_another_is_named": {"strain_%": [-2.0, -1.0, 0.0, 1.0, 2.0], "stress_GPa": [-3.05, -1.47, 0.0, 1.36, 2.62], "volume_change_per_unit_strain": 1.3, "band_gap_eV": [0.714, 0.735, 0.74, 0.598, 0.45], "rise_of_the_valence_top_beyond_its_mean_slope_meV": [102, 49, 0, 90, 178], "what_spin–orbit_coupling_would_add_to_that_rise_meV": [1, 1, 0, -35, -53], "charge_+1": {"plane": ["(0 0 1)", "(0 0 1)", null, "(1 0 0)", "(1 0 0)"], "change_in_formation_energy_meV": [211, 104, 0, 27, 51], "the_same_at_the_conduction_band_meV": [185, 99, 0, -115, -239], "mean_distance_from_O_to_its_1_nearest_P_Å": [1.558, 1.558, 1.558, 1.558, 1.559], "mean_distance_from_P_to_its_1_nearest_O_Å": [1.558, 1.558, 1.558, 1.558, 1.559]}}, "uniaxial_stress_along_[1 1 0]_unless_another_is_named": {"strain_%": [-1.0, 0.0, 1.0], "stress_GPa": [-1.42, 0.0, 1.35], "volume_change_per_unit_strain": 0.64, "band_gap_eV": [0.639, 0.74, 0.615], "rise_of_the_valence_top_beyond_its_mean_slope_meV": [68, 0, 43], "what_spin–orbit_coupling_would_add_to_that_rise_meV": [-26, 0, -11], "charge_+1": {"direction": ["[0 1 -1]", null, "[0 1 1]"], "change_in_formation_energy_meV": [50, 0, -35], "the_same_at_the_conduction_band_meV": [-51, 0, -160], "mean_distance_from_O_to_its_1_nearest_P_Å": [1.557, 1.558, 1.558], "mean_distance_from_P_to_its_1_nearest_O_Å": [1.557, 1.558, 1.558]}}}, "run_times": ["HSE06 relaxation and search for lower states of the perfect supercell, in the DFT code (256 atoms): 115 s on one H200.", "HSE06 relaxation and search for lower states, in the DFT code (257 atoms): 142 s on one H200.", "HSE06 relaxations and searches for lower states under strain of the perfect supercell, in the DFT code, 2 runs (256 atoms): 223 to 239 s each on one H100.", "HSE06 relaxations and searches for lower states under strain of the perfect supercell, in the DFT code, 3 runs (256 atoms): 224 to 415 s each on one H200.", "HSE06 relaxations and searches for lower states under strain, in the DFT code (257 atoms): 988 s on one H200.", "DD-r²SCAN relaxation and search for lower states of the perfect supercell, in the DFT code (256 atoms): 132 s on one H200.", "DD-r²SCAN relaxation and search for lower states, in the DFT code (257 atoms): 157 s on one H200.", "r²SCAN relaxation and search for lower states of the perfect supercell, in the DFT code (256 atoms): 295 s on 32 vCPUs (AMD EPYC).", "r²SCAN relaxation and search for lower states, in the DFT code (257 atoms): 646 s on 32 vCPUs (AMD EPYC)."]}